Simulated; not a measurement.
{"material": "I4/mmm VNi₃(112) on R-3c Ga₂O₃(0001)", "family": "metals on semiconductors and insulators", "design": {"substrate": "Ga2O3 R-3c", "film": "VNi3", "fit": 1}, "method": "One abrupt interface between two stoichiometric slabs in vacuum, at 0 K, with the film strained to the substrate. Indices are on the axes of each space group's standard setting. Each crystal was relaxed beforehand in r²SCAN+rVV10 in VASP. The learned potential PET-MAD ranked its faces and endings, and with D3 chose the arrangement, and but for magnetic metals and some other magnets set the film's thinning and inner displacements and each slab's far face, which DFT holds as they are. r²SCAN+rVV10 in our DFT code (PAW, 480 eV, dipole correction) relaxed up to 6 Å on each side of the interface, and the same atoms of each slab alone, for up to three pairs of endings. The values are those of the pair with the highest work of separation less the cost of its two cuts, which is the potential's less what the bare slabs gain in DFT. Band edges are those of the unstrained bulk crystals in HSE06, plus any spin–orbit shift from r²SCAN in VASP, lined up by the atoms' potentials in each slab's middle, and followed to the interface along any field there.", "check_against_measurements": {"summary": "The barriers were compared with published measurements on 249 pairs, whatever face was measured and with a pair's two barriers related by its measured gap, and were 0.45 eV off for electrons and 0.53 for holes (root mean square), with the largest misses on wide gaps. Their differences between two substrates under one metal beat predicting none, though for electrons only narrowly without the gaps of over 5 eV, but those between two metals on one substrate didn't: they were 0.44 eV off against 0.38, though 70% of those measured at 0.2 eV or more had the right sign. The works were compared with those of 62 pairs, mostly from liquid drops on ceramics or glass and then raised by 28% (the median by which the solid metals' calculated surface energies exceed their liquids' measured surface tensions), and were 0.76 J/m² too high on average, most of all on nitrides, SiC and diamond, and their differences were worse than predicting none (1.04 against 0.54 J/m²). The dipole is unchecked. Where two metals' barriers were calculated to differ by 0.65 eV or more, the measured difference was typically a third of that, so a ranking of metals is the calculation's, and may not hold in real contacts. The 25 electron barriers that were calculated at 0.6 eV or less, with 1.5 eV or more for holes, were 0.5 eV too low on average. About a fifth of the library was added after this comparison: most of its magnets, ordered alloys and semimetals, every crystal of over 24 atoms, and those with Pr, Nd or a noble gas. Eleven electron barriers with those metals, seven of them Cr's, were then 0.77 eV off, or 0.43 without Cr on BN, which was 2.2 eV too low. Three more were stopped unfinished.", "properties": {"electron barrier": {"bar": "missed, with an error in a change of substrate of 0.63 eV, against a bar of 0.40 and 1.31 for predicting no change", "least_change_taken_as_resolved": "0.65 eV"}, "hole barrier": {"bar": "missed, with an error in a change of substrate of 0.80 eV, against a bar of 0.40 and 1.71 for predicting no change", "least_change_taken_as_resolved": "0.8 eV"}}, "failed": {"a barrier's change between two metals on one substrate": "an error of 0.44 eV, against a bar of 0.40 and 0.38 for predicting no change", "work of separation": "an error in a change of 1.04 J/m², against a bar of 0.45 and 0.54 for predicting no change"}}, "known_limit": "Against measurements of liquid metals on crystals with a gap, this method's works of separation did worse than predicting no change. They are those of ideal, clean faces, and can be many times the measured ones, above all on diamond, SiC and nitrides. Our DFT code often warns that a k-mesh, which is shifted off Γ, lacks the crystal's symmetry. For 107 bulk crystals with that warning, the HSE06 gaps were within 0.1 eV of VASP's. Its effect on the slabs is untested.", "warnings": ["Nothing tests how far the two crystals would react in time, or whether this interface could be grown. Other faces, endings or oxygen contents can give very different values."], "substrate": {"formula": "Ga2O3", "space_group": "R-3c", "lattice_lengths_A": [4.985, 4.985, 13.421], "face": "(0001)", "cells_in_the_ending": 1, "outer_planes_before_relaxing": "Ga, O₃ at 0.8 Å, Ga at 1.6 Å, Ga at 2.2 Å", "on_the_relaxed_bare_face": "each element's outermost atom lies at a depth of 0.0 Å for Ga and 0.1 Å for O", "hse06_gap_eV": 4.63, "r2scan_rvv10_gap_without_spin_orbit_coupling_eV": 3.53, "spin_orbit_coupling_included": true, "bare_ionisation_energy_eV": 7.95, "bare_electron_affinity_eV": 3.31}, "film": {"formula": "VNi3", "space_group": "I4/mmm", "lattice_lengths_A": [3.484, 3.484, 7.109], "face": "(112)", "cells_in_the_ending": 1, "outer_planes_before_relaxing": "VNi₃, VNi₃ at 2.0 Å", "on_the_relaxed_bare_face": "each element's outermost atom lies at a depth of 0.0 Å for Ni and 0.1 Å for V", "note": "The lattice lengths are the unstrained crystal's, and the bare levels the strained film's.", "bare_work_function_eV": 5.13}, "fit": "2 cells of VNi₃(112) on 2 of Ga₂O₃(0001), with [1-10] along [1-210], in 43.1 Å² and 128 atoms; the film is strained by +1.2% and −0.2% in the plane and −0.2% along its normal", "values": {"electron_barrier_eV": 1.16, "hole_barrier_eV": 3.48, "work_of_separation_J_per_m2": 1.97, "shortest_distance_across_A": 1.95, "interface_dipole_eV": 0.66}, "standard_errors": {}, "definitions": {"electron_barrier_eV": "The substrate's conduction edge less the Fermi level.", "hole_barrier_eV": "The Fermi level less the substrate's valence edge.", "work_of_separation_J_per_m2": "The energy to part the interface into two relaxed slabs, with the film still strained.", "shortest_distance_across_A": "The shortest distance between an atom of the substrate and one of the film.", "interface_dipole_eV": "How far joining raises the film's levels against the substrate's, from where a common vacuum level puts them."}, "search": ["the learned potential PET-MAD, with D3's dispersion, relaxed 32 placings, and has a work of separation of 2.13 J/m² for this one", "Ga₂O₃ ends, before relaxing and in one cell of its face, in Ga, O₃ at 0.8 Å, Ga at 1.6 Å, Ga at 2.2 Å", "VNi₃ ends, before relaxing and in one cell of its face, in VNi₃, VNi₃ at 2.0 Å"], "other_endings": [], "bonding": "shortest distance across 1.95 Å (V–O, the film's atom first); contacts within 1.17 times their covalent radii and 0.7 Å of both atoms' shortest: V–O 4.6 per nm² at 1.95–1.99 Å, Ni–Ga 7.0 per nm² at 2.21–2.87 Å", "structure": {"cell_A": [[4.985, 0.0, 0.0], [0.0, 8.635, 0.0], [0.0, 0.0, 43.2]], "symbols": "Ga O O O Ga Ga O O O Ga Ga O O O Ga Ga O O O Ga Ga O O O Ga Ga O O O Ga Ga O O O Ga Ga O O O Ga Ga O O O Ga Ga O O O Ga Ga O O O Ga Ga O O O Ga Ga O O O Ga Ga O O O Ga Ga O O O Ga Ga O O O Ga V Ni Ni Ni V Ni Ni Ni V Ni Ni Ni V Ni Ni Ni V Ni Ni Ni V Ni Ni Ni V Ni Ni Ni V Ni Ni Ni V Ni Ni Ni V Ni Ni Ni V Ni Ni Ni V Ni Ni Ni", "substrate_atoms": 80, "positions_from_the_learned_potential_A": [[4.99, 2.88, 7.39], [1.77, 2.94, 7.53], [4.05, 4.38, 7.53], [4.15, 1.32, 7.53], [2.49, 1.44, 8.42], [2.49, 4.32, 8.77], [3.26, 2.78, 9.77], [0.95, 1.43, 9.77], [3.27, 0.11, 9.77], [4.98, 2.88, 10.62], [2.49, 1.44, 11.19], [4.23, 1.57, 12.02], [1.51, 2.88, 12.02], [4.23, 4.19, 12.02], [2.49, 4.32, 12.84], [4.99, 2.88, 13.43], [0.76, 1.31, 14.25], [0.98, 4.32, 14.25], [3.25, 3.01, 14.25], [2.49, 1.44, 15.08], [2.49, 4.32, 15.67], [1.74, 0.13, 16.49], [4.01, 1.44, 16.49], [1.74, 2.75, 16.49], [4.99, 2.88, 17.32], [2.49, 1.44, 17.9], [0.75, 4.19, 18.74], [3.48, 2.88, 18.76], [0.76, 1.57, 18.74], [2.48, 4.32, 19.53], [4.97, 2.87, 20.14], [1.73, 2.98, 20.94], [4.03, 4.34, 21.01], [4.19, 1.27, 20.99], [2.45, 1.46, 21.89], [2.52, 4.26, 22.32], [3.26, 2.74, 23.14], [0.96, 1.33, 23.17], [3.37, 0.08, 23.47], [0.05, 2.85, 23.74], [2.49, 7.2, 7.39], [4.26, 7.26, 7.53], [1.55, 0.06, 7.53], [1.66, 5.63, 7.53], [4.98, 5.76, 8.42], [4.98, 0.0, 8.77], [0.77, 7.09, 9.77], [3.44, 5.75, 9.77], [0.78, 4.42, 9.77], [2.49, 7.2, 10.62], [4.99, 5.76, 11.19], [1.74, 5.89, 12.02], [4.01, 7.2, 12.02], [1.74, 8.51, 12.02], [4.99, 8.64, 12.84], [2.49, 7.2, 13.43], [3.25, 5.63, 14.25], [3.47, 8.64, 14.25], [0.76, 7.33, 14.25], [4.99, 5.76, 15.08], [4.99, 8.64, 15.67], [4.23, 4.45, 16.49], [1.51, 5.76, 16.49], [4.23, 7.07, 16.49], [2.49, 7.2, 17.32], [4.99, 5.76, 17.9], [3.26, 8.5, 18.74], [0.97, 7.19, 18.76], [3.25, 5.89, 18.74], [0.01, 0.01, 19.53], [2.51, 7.2, 20.13], [4.18, 7.26, 21.06], [1.55, 8.63, 20.98], [1.79, 5.63, 20.99], [0.09, 5.72, 21.86], [4.97, 8.61, 22.31], [0.69, 7.07, 23.11], [3.32, 5.54, 23.6], [0.82, 4.42, 23.15], [2.34, 7.15, 23.84], [0.91, 6.64, 35.72], [3.41, 6.62, 35.81], [4.64, 0.14, 35.78], [2.18, 0.14, 35.78], [3.41, 8.03, 33.85], [0.91, 8.05, 33.81], [2.15, 5.89, 33.78], [4.66, 5.89, 33.79], [0.91, 5.14, 31.77], [3.41, 5.13, 31.79], [4.65, 7.3, 31.79], [2.16, 7.3, 31.79], [3.41, 6.52, 29.76], [0.91, 6.52, 29.78], [2.17, 0.05, 29.79], [4.66, 0.06, 29.82], [0.86, 7.98, 27.81], [3.45, 7.97, 27.82], [4.64, 5.75, 27.73], [2.16, 5.75, 27.8], [3.39, 5.08, 25.47], [0.91, 5.01, 25.71], [2.22, 7.23, 26.04], [4.7, 7.23, 25.82], [0.91, 2.33, 35.72], [3.41, 2.31, 35.81], [4.64, 4.46, 35.78], [2.18, 4.46, 35.78], [3.41, 3.71, 33.85], [0.91, 3.73, 33.81], [2.15, 1.57, 33.78], [4.66, 1.57, 33.79], [0.91, 0.82, 31.77], [3.41, 0.81, 31.79], [4.65, 2.98, 31.79], [2.16, 2.98, 31.79], [3.4, 2.21, 29.75], [0.92, 2.2, 29.77], [2.16, 4.37, 29.8], [4.65, 4.37, 29.78], [0.96, 3.62, 27.75], [3.38, 3.64, 27.79], [4.65, 1.45, 27.8], [2.18, 1.44, 27.73], [3.43, 0.64, 25.37], [0.91, 0.73, 25.72], [2.16, 2.89, 25.77], [4.57, 2.88, 25.94]], "relaxed_positions_A": [[4.99, 2.88, 7.39], [1.77, 2.94, 7.53], [4.05, 4.38, 7.53], [4.15, 1.32, 7.53], [2.49, 1.44, 8.42], [2.49, 4.32, 8.77], [3.26, 2.78, 9.77], [0.95, 1.43, 9.77], [3.27, 0.11, 9.77], [4.98, 2.88, 10.62], [2.49, 1.44, 11.19], [4.23, 1.57, 12.02], [1.51, 2.88, 12.02], [4.23, 4.19, 12.02], [2.49, 4.32, 12.84], [4.99, 2.88, 13.43], [0.76, 1.31, 14.25], [0.98, 4.32, 14.25], [3.25, 3.01, 14.25], [2.49, 1.44, 15.08], [2.49, 4.32, 15.67], [1.74, 0.13, 16.49], [4.01, 1.44, 16.49], [1.74, 2.75, 16.49], [4.99, 2.88, 17.32], [2.49, 1.44, 17.9], [0.75, 4.19, 18.72], [3.48, 2.88, 18.73], [0.75, 1.57, 18.72], [2.49, 4.32, 19.53], [4.98, 2.87, 20.15], [1.74, 2.98, 20.91], [4.02, 4.35, 20.97], [4.18, 1.28, 20.96], [2.45, 1.46, 21.9], [2.52, 4.27, 22.32], [3.27, 2.75, 23.13], [0.94, 1.36, 23.13], [3.35, 0.09, 23.44], [0.07, 2.88, 23.77], [2.49, 7.2, 7.39], [4.26, 7.26, 7.53], [1.55, 0.06, 7.53], [1.66, 5.63, 7.53], [4.98, 5.76, 8.42], [4.98, 0.0, 8.77], [0.77, 7.09, 9.77], [3.44, 5.75, 9.77], [0.78, 4.42, 9.77], [2.49, 7.2, 10.62], [4.99, 5.76, 11.19], [1.74, 5.89, 12.02], [4.01, 7.2, 12.02], [1.74, 8.51, 12.02], [4.99, 8.64, 12.84], [2.49, 7.2, 13.43], [3.25, 5.63, 14.25], [3.47, 8.64, 14.25], [0.76, 7.33, 14.25], [4.99, 5.76, 15.08], [4.99, 8.64, 15.67], [4.23, 4.45, 16.49], [1.51, 5.76, 16.49], [4.23, 7.07, 16.49], [2.49, 7.2, 17.32], [4.99, 5.76, 17.9], [3.26, 8.5, 18.71], [0.97, 7.2, 18.74], [3.25, 5.88, 18.71], [0.0, 0.01, 19.54], [2.5, 7.21, 20.13], [4.2, 7.27, 21.01], [1.54, 8.64, 20.95], [1.79, 5.64, 20.95], [0.09, 5.72, 21.84], [4.96, 8.63, 22.3], [0.69, 7.08, 23.05], [3.3, 5.54, 23.6], [0.81, 4.42, 23.07], [2.31, 7.15, 23.84], [0.86, 6.59, 35.75], [3.36, 6.57, 35.84], [4.59, 0.08, 35.82], [2.13, 0.08, 35.82], [3.36, 7.98, 33.88], [0.86, 8.0, 33.85], [2.1, 5.83, 33.82], [4.61, 5.84, 33.82], [0.86, 5.09, 31.8], [3.36, 5.08, 31.82], [4.6, 7.24, 31.83], [2.11, 7.24, 31.83], [3.36, 6.49, 29.8], [0.86, 6.49, 29.8], [2.12, 0.02, 29.81], [4.61, 0.02, 29.84], [0.82, 7.97, 27.82], [3.39, 7.92, 27.86], [4.58, 5.73, 27.75], [2.11, 5.73, 27.81], [3.34, 5.06, 25.5], [0.86, 4.97, 25.76], [2.16, 7.24, 26.04], [4.64, 7.22, 25.86], [0.86, 2.27, 35.75], [3.36, 2.25, 35.84], [4.59, 4.4, 35.82], [2.13, 4.4, 35.82], [3.36, 3.66, 33.88], [0.86, 3.68, 33.85], [2.1, 1.52, 33.82], [4.61, 1.52, 33.82], [0.86, 0.77, 31.8], [3.36, 0.76, 31.82], [4.6, 2.93, 31.83], [2.11, 2.93, 31.83], [3.35, 2.17, 29.79], [0.87, 2.16, 29.8], [2.1, 4.33, 29.82], [4.6, 4.33, 29.8], [0.89, 3.62, 27.78], [3.33, 3.6, 27.82], [4.6, 1.43, 27.81], [2.13, 1.41, 27.74], [3.36, 0.61, 25.36], [0.84, 0.7, 25.74], [2.09, 2.88, 25.81], [4.53, 2.87, 25.95]], "largest_force_eV_per_A": 0.164}, "run_times": ["structure search with the learned potential PET-MAD and D3 (128 atoms): 294 s on 16 vCPUs (Intel Xeon).", "r²SCAN+rVV10 potentials and edges of a bulk crystal in our DFT code (10 atoms): 5 s on 16 vCPUs (AMD EPYC).", "HSE06 band edges of a bulk crystal in our DFT code (10 atoms): 7 s on 16 vCPUs (AMD EPYC).", "r²SCAN+rVV10 relaxation of a slab in our DFT code, 3 runs (48 to 128 atoms): 48 to 620 s each on 16 vCPUs (AMD EPYC, Intel Xeon).", "r²SCAN+rVV10 single point of a slab in our DFT code, 3 runs (48 to 128 atoms): 66 to 358 s each on 16 vCPUs (AMD EPYC)."]}